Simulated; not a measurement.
{"property": "local vibrational modes of a defect", "host": "4H-SiC", "formula": "SiC", "defect": "Mg on a site of Si paired with an interstitial O", "symbol": "Mg_Si–O_i", "charge": "0", "space_group_of_the_host": "P6_3mc", "series": ["Local modes of an interstitial O paired with another defect, in 4H-SiC", "Local modes of Mg_Si–O_i in 4H-SiC, by charge", "Local modes of Mg_Si–O_i(0) across hosts"], "method": "Every value is calculated by DFT, and not measured, in the plane-wave PAW program VASP 6.6.1, and is in the meta-GGA r²SCAN unless it's under another method's name. The cell has 96 sites, on the lattice of r²SCAN in our DFT code, with one mean-value k-point, a cutoff of 500 eV and the PAW files C_GW_new, Mg, O_GW_new and Si. Each run began with a rough one in PBEsol. The form and spin that it starts from were the lowest at this charge in HSE06, in a search of many sites, shapes and spins in our DFT code, on an earlier build, in which this charge is stable for some Fermi levels. That leaves out states whose carrier spreads into the host's bands. Such a search misses a lower form in about 4% of cases. r²SCAN relaxed that start, and moved the light atom (O#1) by ±0.02 Å along three axes. The other force constants began as the perfect supercell's in r²SCAN, with guessed springs for new bonds. Those that a local mode needs were then calculated, by further moves along it, until at least 95% of it lay along calculated moves. That analysis is by our own code. To compare methods, the screened hybrid HSE06 and the GGAs PBEsol and RPBE were each set to relax the defect in that cell, and to move it there along the highest of those modes, up to three (only the highest of a degenerate set), allowing for a small change in their shape. All keep that one lattice. Each method's own would change its values. There is no dispersion term, spin–orbit coupling, temperature or zero-point expansion of the lattice.", "lab_check": "For modes of heavier atoms, r²SCAN passed a check against 45 measured lines in semiconductors, with none in an oxide. It found no mode for one. Its harmonic values of the rest were 2.0% off on average and 9% at worst, and its changes between defects in one host were 8% off, with the right sign in 269 of the 270 that were over 3%. HSE06 was about 2% off, and PBEsol and RPBE 3 to 4% too low. Over both H and heavier atoms, 45 isotope shifts were 4.6% off. Most of the measured lines were read in abstracts, reviews and tables, and no mode in a gap of the host's bands was among them.", "known_error": "In 95 defects in oxides, nitrides and other crystals with wide gaps, a cell of about twice this size changed local modes by 0.5% on average and 2.6% at most, but for one that relaxed otherwise. A 2×2×2 k-mesh changed those of about 120 defects by 0.2% on average and 3% at most. Harder PAW files at 950 eV changed 115 defects' modes by 0.5% on average and 7% at most. Moving every atom changed three defects' by at most 0.2%. A mode near a band's edge can count as local in one cell and not in another, and one can be missed if it's weakly localised, above all in a gap, or if it lies mostly on a displaced neighbour. Under 1,000 cm⁻¹ HSE06's values, which come from its forces, are now and then rough. ", "definitions": "A local mode here lies outside the perfect crystal's phonon bands (over 1% above their top, or in a gap and 2.5% clear of them), and has at least 30% of its kinetic energy on the light atoms and their neighbours. The defect's other atoms may have modes of their own, which are given apart, and only where they were calculated and lie over 2% above the bands. The point group is that of the atoms within about 3 Å of the defect, to 0.05 Å. Modes that it makes degenerate are given as one, at their mean, since the cell's shape and its k-points can split them, and can lower the point group too. Wavenumbers are harmonic unless they're called anharmonic, and are for each element's commonest isotope. Whether a mode shows in infrared absorption or Raman scattering isn't calculated. A light atom's force constants and own wavenumbers are with every other atom held, along its three principal axes, and aren't lines of a spectrum. Its quartiles are those of the wavenumbers among which its kinetic energy along that axis is shared once all atoms move. Inside the host's bands these are rough, since they rest mostly on the perfect crystal's force constants, and are no sharp lines. A small v is a vacancy.", "structure_in_r²SCAN": {"shape": "One O lies 0.78 Å from a 4-fold site of C, with 1 C at 1.32 Å, 1 Si at 1.67 Å and 1 Mg at 1.97 Å. One Mg lies on a 4-fold site of Si, with 1 O at 1.97 Å and 4 C at 2.02 to 2.41 Å. Those two atoms are 1.97 Å apart. Of the host's other atoms, these have drawn apart: Si–C from 1.90 to 2.66 Å.", "point_group": "Cs", "atoms_Å": {"O#1": "0.000 0.000 0.000", "C#2": "0.014 -0.862 0.996", "Si#3": "0.011 -0.392 -1.627", "Mg#4": "0.018 1.538 1.229"}, "largest_force_left_eV/Å": 0.005}, "electrons_in_r²SCAN": {"net_spin_μB": 0, "least_gap_within_one_spin_at_the_k_point_eV": 0.61, "energies_of_other_net_spins_above_it_unrelaxed_eV": {"2 μB": 0.55}}, "top_of_the_host's_phonon_bands_in_r²SCAN": "956 cm⁻¹, from the force constants of a perfect cell of 160 sites. Those lack the long-range field of the longest longitudinal optical waves, which may lie higher, or in a gap. Without that field a gap among the optical bands can also close, and a mode in it then isn't listed.", "local_modes": [{"r²SCAN_wavenumber_cm⁻¹": 1311, "degeneracy": 1, "lies": "37% above the host's phonon bands", "motion": "It mainly stretches C#2–O#1.", "shares_of_its_kinetic_energy": {"C#2": 0.55, "O#1": 0.43}, "moves_for_a_longest_of_1": {"O#1": "0.00 0.42 -0.65", "C#2": "0.01 -0.67 0.74"}, "changes_of_bonds_with_those_moves": {"O#1–C#2": 1.76, "O#1–Si#3": -0.53, "O#1–Mg#4": 0.13}, "direction_of_O#1's_move": "33° from the c axis", "isotopes_in_r²SCAN": [{"change": "¹⁸O in place of ¹⁶O at O#1", "wavenumber_cm⁻¹": 1280, "shift_cm⁻¹": -31.2}, {"change": "¹³C in place of ¹²C at C#2", "wavenumber_cm⁻¹": 1283, "shift_cm⁻¹": -27.7}], "by_method_cm⁻¹": {"r²SCAN": 1311, "HSE06": 1391, "PBEsol": 1295, "RPBE": 1280}, "methods'_range_as_%_of_their_mean": 8.4}], "light_atoms_in_r²SCAN": [{"atom": "O#1", "neighbours_Å": {"C#2": 1.317, "Si#3": 1.673, "Mg#4": 1.969}, "principal_axes": [{"axis": "0.00 0.41 -0.91", "force_constant_eV/Å²": 54.6, "own_wavenumber_cm⁻¹": 963, "quartiles_cm⁻¹": [530, 800, 1310]}, {"axis": "0.00 -0.91 -0.41", "force_constant_eV/Å²": 19.7, "own_wavenumber_cm⁻¹": 579, "quartiles_cm⁻¹": [320, 540, 760]}, {"axis": "1.00 0.00 0.00", "force_constant_eV/Å²": 4.07, "own_wavenumber_cm⁻¹": 263, "quartiles_cm⁻¹": [170, 170, 260]}]}], "bonds_by_method_Å": {"O#1–C#2": {"r²SCAN": 1.317, "HSE06": 1.296, "PBEsol": 1.322, "RPBE": 1.327}}, "host_crystal": {"primitive_cell_Å": ["3.0779 0.0000 0.0000", "-1.5390 2.6655 0.0000", "0.0000 0.0000 10.0772"], "supercell_matrices": {"96 sites": [[4, 2, 0], [-2, 2, 0], [1, 2, 1]]}}, "run_times": ["r²SCAN relaxation, force constants and local modes, in VASP, in the small cell (97 atoms): 1,029 s on 16 vCPUs (Intel Xeon).", "HSE06 relaxation and displacements, in VASP, in the small cell (97 atoms): 704 s on 32 vCPUs (Intel Xeon).", "PBEsol relaxation and displacements, in VASP, in the small cell (97 atoms): 177 s on 16 vCPUs (AMD EPYC).", "RPBE relaxation and displacements, in VASP, in the small cell (97 atoms): 251 s on 16 vCPUs (AMD EPYC).", "r²SCAN single point at another spin, in VASP, in the small cell (97 atoms): 167 s on 16 vCPUs (AMD EPYC)."]}